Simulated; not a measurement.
{"series": "Diffusion of the Al vacancy along interfaces of Al3Sc (L12)", "what_changes": "the liner or cap", "about": "These values are gathered from the members' own records, and the series may have further members that aren't given here. A pair of members is compared in the methods that have both. The methods disagree on it if two put it in opposite orders, each by more than any stated margin, and it's otherwise too close to tell if one is within that margin. Signs are counted likewise. A percentage is null where the mean size is within the margin. Agreement between methods doesn't show that they're right.", "quantities": [{"quantity": "migration barrier in the easiest direction, in eV", "methods_and_checks": [{"for": ["coincidence interface of Al3Sc(111) with N-terminated TiN(111)", "coincidence interface of Al3Sc(111) with N-terminated WC-type TaN(0001)", "coincidence interface of Al3Sc(111) with N-terminated wurtzite AlN(000-1)", "coincidence interface of Al3Sc(111) with O-terminated α-quartz SiO2(0001)", "coincidence interface of Al3Sc(111) with Ru(0001)", "coincidence interface of Al3Sc(111) with Si-terminated 3C-SiC(111)", "coincidence interface of Al3Sc(111) with Ta-terminated WC-type TaN(0001)", "coincidence interface of Al3Sc(111) with Ti(0001)", "coincidence interface of Al3Sc(111) with Ti-terminated TiN(111)"], "about": "r²SCAN forms and saddles in the DFT code, from a learned potential's search, with the other methods as single points on those structures, scaled to their own lattices. They're at 0 K, with one defect in a small periodic cell. Each migration barrier counts from the lowest state in its own cell, so an interface that binds the mover can have a higher one than the crystal and still carry more. A migration barrier leaves out the cost of forming the defect. Antisites weren't sought beside a guest, while one of the host's own defects stands for any small group that was found with that atom less or more. Guests weren't tried inside the liner or cap. This sort missed its lab check, of activation energies along wires' interfaces. Differences between liners or caps were off by 0.39 eV, or 128% of their measured size. Real liners and caps are often amorphous, and ours are crystals."}, {"for": ["coincidence interface of Al3Sc(111) with hcp Co(0001)"], "about": "Each migration barrier counts from the lowest state in its own cell, so an interface that binds the mover can have a higher one than the crystal and still carry more. A migration barrier leaves out the cost of forming the defect. Antisites weren't sought beside a guest, while one of the host's own defects stands for any small group that was found with that atom less or more. Guests weren't tried inside the liner or cap. This sort missed its lab check, of activation energies along wires' interfaces. Differences between liners or caps were off by 0.39 eV, or 128% of their measured size. Real liners and caps are often amorphous, and ours are crystals."}, {"for": ["coincidence interface of Al3Sc(111) with two sheets of graphene"], "about": "r²SCAN+rVV10 forms and saddles in the DFT code, from a learned potential's search, with the other methods as single points on those structures, scaled to their own lattices. They're at 0 K, with one defect in a small periodic cell. Each migration barrier counts from the lowest state in its own cell, so an interface that binds the mover can have a higher one than the crystal and still carry more. A migration barrier leaves out the cost of forming the defect. Antisites weren't sought beside a guest, while one of the host's own defects stands for any small group that was found with that atom less or more. Guests weren't tried inside the liner or cap. This sort missed its lab check, of activation energies along wires' interfaces. Differences between liners or caps were off by 0.39 eV, or 128% of their measured size. Real liners and caps are often amorphous, and ours are crystals."}], "members": [{"member": "coincidence interface of Al3Sc(111) with N-terminated TiN(111)", "r²SCAN": 1.28, "PBEsol": 1.28, "RPBE": 1.16}, {"member": "coincidence interface of Al3Sc(111) with N-terminated WC-type TaN(0001)", "note": "At the interface its lowest form is Sc on Al and an empty site of Sc, which in r²SCAN is 0.02 eV under the lowest listed one with no antisite.", "r²SCAN": 1.11, "PBEsol": 1.2, "RPBE": 0.99}, {"member": "coincidence interface of Al3Sc(111) with N-terminated wurtzite AlN(000-1)", "note": "Unlike atoms of the wire have changed places beside the clean interface, so some may lie on the other element's sites. Sites here are named by their atoms in the clean cell. So a guest or vacancy in such an atom's place is really on the other sublattice, and its binding includes that antisite's removal, while the other element in its place restores the crystal's order.", "r²SCAN": 0.93, "PBEsol": 0.94, "RPBE": 0.77}, {"member": "coincidence interface of Al3Sc(111) with O-terminated α-quartz SiO2(0001)", "r²SCAN": 1.8, "PBEsol": 1.57, "RPBE": 1.7}, {"member": "coincidence interface of Al3Sc(111) with Ru(0001)", "note": "For the Al vacancy, at the interface: at its highest point in either direction the two sides have sheared by 0.4 Å, which one defect couldn't do to a wide interface, so that barrier may depend on the cell's width.", "r²SCAN": 0.71, "PBEsol": 0.59, "RPBE": 0.63}, {"member": "coincidence interface of Al3Sc(111) with Si-terminated 3C-SiC(111)", "note": "At the interface its lowest form is Sc on Al and an empty site of Sc, which in r²SCAN is 0.09 eV under the lowest listed one with no antisite.", "r²SCAN": 1.37, "PBEsol": 1.19, "RPBE": 1.2}, {"member": "coincidence interface of Al3Sc(111) with Ta-terminated WC-type TaN(0001)", "r²SCAN": 1.12, "PBEsol": 1.1, "RPBE": 0.98}, {"member": "coincidence interface of Al3Sc(111) with Ti(0001)", "r²SCAN": 1.14, "PBEsol": 1.07, "RPBE": 0.98}, {"member": "coincidence interface of Al3Sc(111) with Ti-terminated TiN(111)", "r²SCAN": 1.13, "PBEsol": 1.09, "RPBE": 0.98}, {"member": "coincidence interface of Al3Sc(111) with hcp Co(0001)"}, {"member": "coincidence interface of Al3Sc(111) with two sheets of graphene", "r²SCAN+rVV10": 1.36, "rev-vdW-DF2": 1.09, "RPBE+D4": 1.3}]}, {"quantity": "segregation energy of the lowest state, in eV (negative where it's bound)", "methods_and_checks": [{"for": ["coincidence interface of Al3Sc(111) with N-terminated TiN(111)", "coincidence interface of Al3Sc(111) with N-terminated WC-type TaN(0001)", "coincidence interface of Al3Sc(111) with N-terminated wurtzite AlN(000-1)", "coincidence interface of Al3Sc(111) with O-terminated α-quartz SiO2(0001)", "coincidence interface of Al3Sc(111) with Ru(0001)", "coincidence interface of Al3Sc(111) with Si-terminated 3C-SiC(111)", "coincidence interface of Al3Sc(111) with Ta-terminated WC-type TaN(0001)", "coincidence interface of Al3Sc(111) with Ti(0001)", "coincidence interface of Al3Sc(111) with Ti-terminated TiN(111)"], "about": "r²SCAN forms and saddles in the DFT code, from a learned potential's search, with the other methods as single points on those structures, scaled to their own lattices. They're at 0 K, with one defect in a small periodic cell. Each migration barrier counts from the lowest state in its own cell, so an interface that binds the mover can have a higher one than the crystal and still carry more. A migration barrier leaves out the cost of forming the defect. Antisites weren't sought beside a guest, while one of the host's own defects stands for any small group that was found with that atom less or more. Guests weren't tried inside the liner or cap. This sort missed its lab check, of activation energies along wires' interfaces. Differences between liners or caps were off by 0.39 eV, or 128% of their measured size. Real liners and caps are often amorphous, and ours are crystals. "}, {"for": ["coincidence interface of Al3Sc(111) with hcp Co(0001)"], "about": "Each migration barrier counts from the lowest state in its own cell, so an interface that binds the mover can have a higher one than the crystal and still carry more. A migration barrier leaves out the cost of forming the defect. Antisites weren't sought beside a guest, while one of the host's own defects stands for any small group that was found with that atom less or more. Guests weren't tried inside the liner or cap. This sort missed its lab check, of activation energies along wires' interfaces. Differences between liners or caps were off by 0.39 eV, or 128% of their measured size. Real liners and caps are often amorphous, and ours are crystals. "}, {"for": ["coincidence interface of Al3Sc(111) with two sheets of graphene"], "about": "r²SCAN+rVV10 forms and saddles in the DFT code, from a learned potential's search, with the other methods as single points on those structures, scaled to their own lattices. They're at 0 K, with one defect in a small periodic cell. Each migration barrier counts from the lowest state in its own cell, so an interface that binds the mover can have a higher one than the crystal and still carry more. A migration barrier leaves out the cost of forming the defect. Antisites weren't sought beside a guest, while one of the host's own defects stands for any small group that was found with that atom less or more. Guests weren't tried inside the liner or cap. This sort missed its lab check, of activation energies along wires' interfaces. Differences between liners or caps were off by 0.39 eV, or 128% of their measured size. Real liners and caps are often amorphous, and ours are crystals. "}], "members": [{"member": "coincidence interface of Al3Sc(111) with N-terminated TiN(111)", "r²SCAN": -0.48, "PBEsol": -0.29, "RPBE": -0.47}, {"member": "coincidence interface of Al3Sc(111) with N-terminated WC-type TaN(0001)", "note": "At the interface its lowest form is Sc on Al and an empty site of Sc, which in r²SCAN is 0.02 eV under the lowest listed one with no antisite.", "r²SCAN": -0.74, "PBEsol": -0.63, "RPBE": -0.81}, {"member": "coincidence interface of Al3Sc(111) with N-terminated wurtzite AlN(000-1)", "note": "Unlike atoms of the wire have changed places beside the clean interface, so some may lie on the other element's sites. Sites here are named by their atoms in the clean cell. So a guest or vacancy in such an atom's place is really on the other sublattice, and its binding includes that antisite's removal, while the other element in its place restores the crystal's order.", "r²SCAN": -0.74, "PBEsol": -0.76, "RPBE": -0.61}, {"member": "coincidence interface of Al3Sc(111) with O-terminated α-quartz SiO2(0001)", "r²SCAN": -1.76, "PBEsol": -1.68, "RPBE": -1.7}, {"member": "coincidence interface of Al3Sc(111) with Ru(0001)", "note": "For the Al vacancy, at the interface: at its highest point in either direction the two sides have sheared by 0.4 Å, which one defect couldn't do to a wide interface, so that barrier may depend on the cell's width.", "r²SCAN": -0.03, "PBEsol": -0.01, "RPBE": -0.04}, {"member": "coincidence interface of Al3Sc(111) with Si-terminated 3C-SiC(111)", "note": "At the interface its lowest form is Sc on Al and an empty site of Sc, which in r²SCAN is 0.09 eV under the lowest listed one with no antisite.", "r²SCAN": -0.77, "PBEsol": -0.62, "RPBE": -0.58}, {"member": "coincidence interface of Al3Sc(111) with Ta-terminated WC-type TaN(0001)", "r²SCAN": 0.27, "PBEsol": 0.28, "RPBE": 0.29}, {"member": "coincidence interface of Al3Sc(111) with Ti(0001)", "r²SCAN": 0.27, "PBEsol": 0.28, "RPBE": 0.28}, {"member": "coincidence interface of Al3Sc(111) with Ti-terminated TiN(111)", "r²SCAN": 0.14, "PBEsol": 0.17, "RPBE": 0.16}, {"member": "coincidence interface of Al3Sc(111) with hcp Co(0001)"}, {"member": "coincidence interface of Al3Sc(111) with two sheets of graphene", "r²SCAN+rVV10": -0.31, "rev-vdW-DF2": -0.14, "RPBE+D4": -0.48}]}, {"quantity": "migration barrier in the easiest direction less the perfect crystal's, in eV", "methods_and_checks": [{"for": ["coincidence interface of Al3Sc(111) with N-terminated TiN(111)", "coincidence interface of Al3Sc(111) with N-terminated WC-type TaN(0001)", "coincidence interface of Al3Sc(111) with N-terminated wurtzite AlN(000-1)", "coincidence interface of Al3Sc(111) with O-terminated α-quartz SiO2(0001)", "coincidence interface of Al3Sc(111) with Ru(0001)", "coincidence interface of Al3Sc(111) with Si-terminated 3C-SiC(111)", "coincidence interface of Al3Sc(111) with Ta-terminated WC-type TaN(0001)", "coincidence interface of Al3Sc(111) with Ti(0001)", "coincidence interface of Al3Sc(111) with Ti-terminated TiN(111)"], "about": "r²SCAN forms and saddles in the DFT code, from a learned potential's search, with the other methods as single points on those structures, scaled to their own lattices. They're at 0 K, with one defect in a small periodic cell. Each migration barrier counts from the lowest state in its own cell, so an interface that binds the mover can have a higher one than the crystal and still carry more. A migration barrier leaves out the cost of forming the defect. Antisites weren't sought beside a guest, while one of the host's own defects stands for any small group that was found with that atom less or more. Guests weren't tried inside the liner or cap. This sort missed its lab check, of activation energies along wires' interfaces. Differences between liners or caps were off by 0.39 eV, or 128% of their measured size. Real liners and caps are often amorphous, and ours are crystals."}, {"for": ["coincidence interface of Al3Sc(111) with hcp Co(0001)"], "about": "Each migration barrier counts from the lowest state in its own cell, so an interface that binds the mover can have a higher one than the crystal and still carry more. A migration barrier leaves out the cost of forming the defect. Antisites weren't sought beside a guest, while one of the host's own defects stands for any small group that was found with that atom less or more. Guests weren't tried inside the liner or cap. This sort missed its lab check, of activation energies along wires' interfaces. Differences between liners or caps were off by 0.39 eV, or 128% of their measured size. Real liners and caps are often amorphous, and ours are crystals."}, {"for": ["coincidence interface of Al3Sc(111) with two sheets of graphene"], "about": "r²SCAN+rVV10 forms and saddles in the DFT code, from a learned potential's search, with the other methods as single points on those structures, scaled to their own lattices. They're at 0 K, with one defect in a small periodic cell. Each migration barrier counts from the lowest state in its own cell, so an interface that binds the mover can have a higher one than the crystal and still carry more. A migration barrier leaves out the cost of forming the defect. Antisites weren't sought beside a guest, while one of the host's own defects stands for any small group that was found with that atom less or more. Guests weren't tried inside the liner or cap. This sort missed its lab check, of activation energies along wires' interfaces. Differences between liners or caps were off by 0.39 eV, or 128% of their measured size. Real liners and caps are often amorphous, and ours are crystals."}], "members": [{"member": "coincidence interface of Al3Sc(111) with N-terminated TiN(111)", "r²SCAN": 0.23, "PBEsol": 0.29, "RPBE": 0.25}, {"member": "coincidence interface of Al3Sc(111) with N-terminated WC-type TaN(0001)", "note": "At the interface its lowest form is Sc on Al and an empty site of Sc, which in r²SCAN is 0.02 eV under the lowest listed one with no antisite.", "r²SCAN": 0.06, "PBEsol": 0.21, "RPBE": 0.09}, {"member": "coincidence interface of Al3Sc(111) with N-terminated wurtzite AlN(000-1)", "note": "Unlike atoms of the wire have changed places beside the clean interface, so some may lie on the other element's sites. Sites here are named by their atoms in the clean cell. So a guest or vacancy in such an atom's place is really on the other sublattice, and its binding includes that antisite's removal, while the other element in its place restores the crystal's order.", "r²SCAN": -0.13, "PBEsol": -0.05, "RPBE": -0.13}, {"member": "coincidence interface of Al3Sc(111) with O-terminated α-quartz SiO2(0001)", "r²SCAN": 0.74, "PBEsol": 0.58, "RPBE": 0.79}, {"member": "coincidence interface of Al3Sc(111) with Ru(0001)", "note": "For the Al vacancy, at the interface: at its highest point in either direction the two sides have sheared by 0.4 Å, which one defect couldn't do to a wide interface, so that barrier may depend on the cell's width.", "r²SCAN": -0.35, "PBEsol": -0.4, "RPBE": -0.28}, {"member": "coincidence interface of Al3Sc(111) with Si-terminated 3C-SiC(111)", "note": "At the interface its lowest form is Sc on Al and an empty site of Sc, which in r²SCAN is 0.09 eV under the lowest listed one with no antisite.", "r²SCAN": 0.31, "PBEsol": 0.21, "RPBE": 0.29}, {"member": "coincidence interface of Al3Sc(111) with Ta-terminated WC-type TaN(0001)", "r²SCAN": 0.07, "PBEsol": 0.11, "RPBE": 0.07}, {"member": "coincidence interface of Al3Sc(111) with Ti(0001)", "r²SCAN": 0.08, "PBEsol": 0.08, "RPBE": 0.08}, {"member": "coincidence interface of Al3Sc(111) with Ti-terminated TiN(111)", "r²SCAN": 0.08, "PBEsol": 0.1, "RPBE": 0.07}, {"member": "coincidence interface of Al3Sc(111) with hcp Co(0001)"}, {"member": "coincidence interface of Al3Sc(111) with two sheets of graphene", "r²SCAN+rVV10": 0.31, "rev-vdW-DF2": 0.18, "RPBE+D4": 0.29}]}, {"quantity": "activation energy of that mover's dilute flux in the easiest direction less the perfect crystal's, in eV (with the segregation energy counted)", "methods_and_checks": [{"for": ["coincidence interface of Al3Sc(111) with N-terminated TiN(111)", "coincidence interface of Al3Sc(111) with N-terminated WC-type TaN(0001)", "coincidence interface of Al3Sc(111) with N-terminated wurtzite AlN(000-1)", "coincidence interface of Al3Sc(111) with O-terminated α-quartz SiO2(0001)", "coincidence interface of Al3Sc(111) with Ru(0001)", "coincidence interface of Al3Sc(111) with Si-terminated 3C-SiC(111)", "coincidence interface of Al3Sc(111) with Ta-terminated WC-type TaN(0001)", "coincidence interface of Al3Sc(111) with Ti(0001)", "coincidence interface of Al3Sc(111) with Ti-terminated TiN(111)"], "about": "r²SCAN forms and saddles in the DFT code, from a learned potential's search, with the other methods as single points on those structures, scaled to their own lattices. They're at 0 K, with one defect in a small periodic cell. Each migration barrier counts from the lowest state in its own cell, so an interface that binds the mover can have a higher one than the crystal and still carry more. A migration barrier leaves out the cost of forming the defect. Antisites weren't sought beside a guest, while one of the host's own defects stands for any small group that was found with that atom less or more. Guests weren't tried inside the liner or cap. This sort missed its lab check, of activation energies along wires' interfaces. Differences between liners or caps were off by 0.39 eV, or 128% of their measured size. Real liners and caps are often amorphous, and ours are crystals. "}, {"for": ["coincidence interface of Al3Sc(111) with hcp Co(0001)"], "about": "Each migration barrier counts from the lowest state in its own cell, so an interface that binds the mover can have a higher one than the crystal and still carry more. A migration barrier leaves out the cost of forming the defect. Antisites weren't sought beside a guest, while one of the host's own defects stands for any small group that was found with that atom less or more. Guests weren't tried inside the liner or cap. This sort missed its lab check, of activation energies along wires' interfaces. Differences between liners or caps were off by 0.39 eV, or 128% of their measured size. Real liners and caps are often amorphous, and ours are crystals. "}, {"for": ["coincidence interface of Al3Sc(111) with two sheets of graphene"], "about": "r²SCAN+rVV10 forms and saddles in the DFT code, from a learned potential's search, with the other methods as single points on those structures, scaled to their own lattices. They're at 0 K, with one defect in a small periodic cell. Each migration barrier counts from the lowest state in its own cell, so an interface that binds the mover can have a higher one than the crystal and still carry more. A migration barrier leaves out the cost of forming the defect. Antisites weren't sought beside a guest, while one of the host's own defects stands for any small group that was found with that atom less or more. Guests weren't tried inside the liner or cap. This sort missed its lab check, of activation energies along wires' interfaces. Differences between liners or caps were off by 0.39 eV, or 128% of their measured size. Real liners and caps are often amorphous, and ours are crystals. "}], "members": [{"member": "coincidence interface of Al3Sc(111) with N-terminated TiN(111)", "r²SCAN": -0.25, "PBEsol": 0.0, "RPBE": -0.21}, {"member": "coincidence interface of Al3Sc(111) with N-terminated WC-type TaN(0001)", "note": "At the interface its lowest form is Sc on Al and an empty site of Sc, which in r²SCAN is 0.02 eV under the lowest listed one with no antisite.", "r²SCAN": -0.68, "PBEsol": -0.43, "RPBE": -0.72}, {"member": "coincidence interface of Al3Sc(111) with N-terminated wurtzite AlN(000-1)", "note": "Unlike atoms of the wire have changed places beside the clean interface, so some may lie on the other element's sites. Sites here are named by their atoms in the clean cell. So a guest or vacancy in such an atom's place is really on the other sublattice, and its binding includes that antisite's removal, while the other element in its place restores the crystal's order.", "r²SCAN": -0.87, "PBEsol": -0.81, "RPBE": -0.75}, {"member": "coincidence interface of Al3Sc(111) with O-terminated α-quartz SiO2(0001)", "r²SCAN": -1.02, "PBEsol": -1.09, "RPBE": -0.91}, {"member": "coincidence interface of Al3Sc(111) with Ru(0001)", "note": "For the Al vacancy, at the interface: at its highest point in either direction the two sides have sheared by 0.4 Å, which one defect couldn't do to a wide interface, so that barrier may depend on the cell's width.", "r²SCAN": -0.38, "PBEsol": -0.41, "RPBE": -0.32}, {"member": "coincidence interface of Al3Sc(111) with Si-terminated 3C-SiC(111)", "note": "At the interface its lowest form is Sc on Al and an empty site of Sc, which in r²SCAN is 0.09 eV under the lowest listed one with no antisite.", "r²SCAN": -0.46, "PBEsol": -0.41, "RPBE": -0.28}, {"member": "coincidence interface of Al3Sc(111) with Ta-terminated WC-type TaN(0001)", "r²SCAN": 0.34, "PBEsol": 0.4, "RPBE": 0.37}, {"member": "coincidence interface of Al3Sc(111) with Ti(0001)", "r²SCAN": 0.35, "PBEsol": 0.35, "RPBE": 0.35}, {"member": "coincidence interface of Al3Sc(111) with Ti-terminated TiN(111)", "r²SCAN": 0.22, "PBEsol": 0.27, "RPBE": 0.23}, {"member": "coincidence interface of Al3Sc(111) with hcp Co(0001)"}, {"member": "coincidence interface of Al3Sc(111) with two sheets of graphene", "r²SCAN+rVV10": -0.01, "rev-vdW-DF2": 0.04, "RPBE+D4": -0.19}]}]}